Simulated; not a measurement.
{"material": "YIr2Si2", "structure_type": "ThCr2Si2 type", "space_group": "I4/mmm (139)", "method": "Plane-wave PAW DFT, on a perfect, fully ordered crystal. r²SCAN, PBEsol and RPBE each relaxed it at 0 K within its space group, and searched its primitive cell for a lower electronic or magnetic state. Each keeps its own lattice. The main method is r²SCAN, whose lattice and moments any further method takes, with no such search. Spin–orbit coupling is left out unless it's named. The values are thermal means at 295 K over the interpolated bands' Fermi surface, of both spins. ρλ is the resistivity times the mean free path if every state has the same path, and at equal specularity and reflection a lower one usually means that walls and grain boundaries cost less. Its mean is that of the mean conductivity. The ballistic conductance is per area of the named plane. Sheets are counted in the double-zone scheme where the space group sticks bands together. These values have no lab check of their own.", "conventional_cell_by_method": {"r²SCAN": {"a_A": 4.0633, "c_A": 9.9299}, "PBEsol": {"a_A": 4.0382, "c_A": 9.9048}, "RPBE": {"a_A": 4.1005, "c_A": 10.0376}}, "primitive_cell_in_r²SCAN": {"vectors_A": [[-2.0317, 2.0317, 4.965], [2.0317, -2.0317, 4.965], [2.0317, 2.0317, -4.965]], "fractional_sites": [["Y", 0.0, 0.0, 0.0], ["Si", 0.6223, 0.6223, 0.0], ["Si", 0.3777, 0.3777, 0.0], ["Ir", 0.75, 0.25, 0.5], ["Ir", 0.25, 0.75, 0.5]]}, "by_method": {"r²SCAN": {"rho_lambda_1e-16_ohm_m2": {"along a": 21.1, "along c": 12.0, "mean": 16.9}, "ballistic_conductance_1e15_S_m2": {"(001)": 0.544, "(100)": 0.388, "(110)": 0.371, "(101)": 0.417, "(111)": 0.397, "mean over all planes": 0.444}, "area_of_both_spins_per_A2": 18.1, "mean_speed_1e5_m_s": 6.89, "states_per_eV_and_atom": 0.38}, "PBEsol": {"rho_lambda_1e-16_ohm_m2": {"along a": 20.0, "along c": 11.5, "mean": 16.0}, "ballistic_conductance_1e15_S_m2": {"(001)": 0.573, "(100)": 0.409, "(110)": 0.393, "(101)": 0.438, "(111)": 0.42, "mean over all planes": 0.468}, "area_of_both_spins_per_A2": 19.1, "mean_speed_1e5_m_s": 6.48, "states_per_eV_and_atom": 0.405}, "RPBE": {"rho_lambda_1e-16_ohm_m2": {"along a": 21.2, "along c": 12.0, "mean": 16.9}, "ballistic_conductance_1e15_S_m2": {"(001)": 0.547, "(100)": 0.387, "(110)": 0.372, "(101)": 0.415, "(111)": 0.398, "mean over all planes": 0.444}, "area_of_both_spins_per_A2": 18.1, "mean_speed_1e5_m_s": 6.32, "states_per_eV_and_atom": 0.421}, "r²SCAN with spin–orbit coupling": {"rho_lambda_1e-16_ohm_m2": {"along a": 21.5, "along c": 12.2, "mean": 17.2}, "ballistic_conductance_1e15_S_m2": {"(001)": 0.535, "(100)": 0.382, "(110)": 0.363, "(101)": 0.411, "(111)": 0.39, "mean over all planes": 0.437}, "area_of_both_spins_per_A2": 17.8, "mean_speed_1e5_m_s": 6.65, "states_per_eV_and_atom": 0.381}, "LAK": {"rho_lambda_1e-16_ohm_m2": {"along a": 21.5, "along c": 12.3, "mean": 17.2}, "ballistic_conductance_1e15_S_m2": {"(001)": 0.533, "(100)": 0.382, "(110)": 0.365, "(101)": 0.41, "(111)": 0.39, "mean over all planes": 0.436}, "area_of_both_spins_per_A2": 17.8, "mean_speed_1e5_m_s": 7.09, "states_per_eV_and_atom": 0.358}, "TASK": {"rho_lambda_1e-16_ohm_m2": {"along a": 21.3, "along c": 12.5, "mean": 17.3}, "ballistic_conductance_1e15_S_m2": {"(001)": 0.528, "(100)": 0.385, "(110)": 0.366, "(101)": 0.409, "(111)": 0.39, "mean over all planes": 0.435}, "area_of_both_spins_per_A2": 17.7, "mean_speed_1e5_m_s": 7.5, "states_per_eV_and_atom": 0.329}, "HSE06": {"rho_lambda_1e-16_ohm_m2": {"along a": 22.4, "along c": 12.8, "mean": 18.0}, "ballistic_conductance_1e15_S_m2": {"(001)": 0.509, "(100)": 0.365, "(110)": 0.349, "(101)": 0.393, "(111)": 0.373, "mean over all planes": 0.418}, "area_of_both_spins_per_A2": 17.0, "mean_speed_1e5_m_s": 8.34, "states_per_eV_and_atom": 0.232}}, "mean_rho_lambda": {"range_across_methods_as_percent_of_their_mean": 11.0, "over_copper's_in_the_same_functional": {"r²SCAN": 2.57, "PBEsol": 2.46, "RPBE": 2.44, "r²SCAN with spin–orbit coupling": 2.61, "LAK": 2.61, "TASK": 2.63, "HSE06": 2.73}}, "sheets_in_r²SCAN_at_0_K_with_at_least_1_percent_of_the_area": [{"copies": 1, "form": "open", "percent_of_the_area": 71.0, "mean_speed_1e5_m_s": 6.14}, {"copies": 1, "form": "closed, around holes", "percent_of_the_area": 29.0, "mean_speed_1e5_m_s": 8.33}], "percent_of_the_projected_states_within_0.1_eV_of_the_Fermi_level_in_r²SCAN": {"Y s": 2, "Y p": 1, "Y d": 32, "Si s": 2, "Si p": 21, "Si d": 2, "Ir s": 2, "Ir p": 4, "Ir d": 33}, "run_times": ["r²SCAN relaxation of the crystal, with a search for lower electronic states, in the DFT code (5 atoms): 859 s on 32 vCPUs (Intel Xeon).", "PBEsol relaxation of the crystal, with a search for lower electronic states, in the DFT code (5 atoms): 137 s on 32 vCPUs (AMD EPYC).", "RPBE relaxation of the crystal, with a search for lower electronic states, in the DFT code (5 atoms): 150 s on 32 vCPUs (AMD EPYC).", "r²SCAN Fermi surface, in the DFT code (5 atoms): 36 s on 16 vCPUs (AMD EPYC).", "PBEsol Fermi surface, in the DFT code (5 atoms): 17 s on 16 vCPUs (AMD EPYC).", "RPBE Fermi surface, in the DFT code (5 atoms): 28 s on 16 vCPUs (Intel Xeon).", "r²SCAN with spin–orbit coupling Fermi surface, in the DFT code (5 atoms): 47 s on 16 vCPUs (AMD EPYC).", "LAK Fermi surface, in the DFT code (5 atoms): 23 s on 16 vCPUs (AMD EPYC).", "TASK Fermi surface, in the DFT code (5 atoms): 17 s on 16 vCPUs (AMD EPYC).", "HSE06 Fermi surface, in the DFT code (5 atoms): 35 s on 16 vCPUs (AMD EPYC)."]}